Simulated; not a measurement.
{"property": "nucleation of a metal on a surface: a small cluster, flat against heaped", "metal": "Co", "atoms": 6, "substrate": "bare rutile TiO₂(110)", "series": ["Co clusters on bare rutile TiO₂(110), by the number of atoms", "Clusters of 6 atoms on bare rutile TiO₂(110), by the metal", "Clusters of 6 Co atoms, by the substrate"], "slab": "The slab was cut from the bulk crystal, with 3 trilayers, of which the lowest is held. Its back has split water, which stands in for the crystal below. Its cell has 126 atoms. Binding on this face swings with the number of layers. The slab's highest filled level lies in its lower half, about 0.3 eV inside the upper half's gap.", "method": "Plane-wave PAW DFT, with a dipole correction, a 2×2 k-mesh and 0.03 eV of Gaussian smearing, from which the energies are extrapolated to none. r²SCAN+rVV10 (cutoff 570 eV) chose the structures. PBEsol (510 eV) and rev-vdW-DF2 (510 eV) relaxed those again wherever they give a value, with no wider search. All are on r²SCAN+rVV10's lattice. HSE06+D3(BJ) (510 eV) gives single points on r²SCAN+rVV10's structures. In the DFT code each final energy had a search for lower electronic states with collinear spins, which doesn't try every magnetic order. There is no spin–orbit, zero-point or thermal term, and no vibrations were calculated. The free atom is in each method's lowest state, which needn't be the real atom's.", "search": "The learned potentials PET-MAD-S v1.6.0 and PET-OMat-S v1.0.0 (with D3) and a third one relaxed 578 random, grown and altered starts, some of them as deep as the lone adatom, and any that split or came within 4.3 Å of its periodic image was dropped. r²SCAN+rVV10 at 450 eV on a 1×1 k-mesh shifted off Γ began to relax 29 of their low structures, and went on with 6, of which 2 had the full settings. A potential also chose some of the relaxations' steps, but every structure here ends on DFT's own forces (at most 0.06 eV/Å, or 0.08 in the other relaxed methods). The lone adatom was relaxed from a structure that another search had found.", "definitions": "A cluster is heaped if an atom sits on top of others, or stands over 1.2 Å above one and clearly further from the slab, so an upright one counts. Any other is called flat, and can be tilted, puckered or even three-dimensional. Either may be a saddle. One under which a bond of the slab has parted counts apart, as reacted. Reactions, alloying and defects weren't searched for. But for their difference, the energies are of the lower of flat and heaped, and a positive binding is a gain.", "known_errors": "This method missed our own marks against measurements. In r²SCAN+rVV10, dimers' binding on metals had a median error of 47% (0.09 eV; always guessing the measured median gives 34%), too strong in 6 of 14, with the right sign in 10 of 11 changes over 0.1 eV. Lone atoms' binding, nearly all on metals, had a median error of 26% (0.53 eV; always guessing the measured median gives 15%), too strong in 21 of 26, with the right sign in 48 of 62 changes over 0.1 eV. Whether the flat cluster of six is the lower gave the observed wetting in 50 of 59 pairs, and wrongly said 'wets' in 9 and 'does not wet' in 0, while guessing that metals alone are wetted gets 50. No nitride, silica or passivated face was among these. A search of twice the effort from another seed, on 25 random pairs of this sort, ended over 0.1 eV lower for 8 of 129 structures and as much higher for 1 (by at most 1.2 eV, or 11% of that one's binding against free atoms). It found 6 forms that the first hadn't, and missed 3. With a denser mesh (and a metal one layer thicker) or a wider sheet, the binding per atom of 12 clusters of four against free atoms moved by at most 0.09 eV (2%). Heaped less flat moved by at most 0.11 eV (10% of its mean size), but for one case whose new search missed the lowest heap, by 2.0 eV.", "doubts": ["Some of these results are doubtful; see the notes after them."], "energies_eV": {"heaped less flat, for the whole cluster (positive if flat is lower)": {"r²SCAN+rVV10": 0.04, "PBEsol": -0.68, "rev-vdW-DF2": -0.71, "HSE06+D3(BJ)": 0.6}, "binding per atom, against lone adatoms": {"r²SCAN+rVV10": -0.02, "PBEsol": 0.01, "rev-vdW-DF2": 0.26, "HSE06+D3(BJ)": 0.37}, "binding of the last atom, against a lone adatom": {"r²SCAN+rVV10": 0.04, "PBEsol": 0.03, "rev-vdW-DF2": 0.36}, "energy per atom over the bulk metal": {"r²SCAN+rVV10": 1.54, "PBEsol": 1.73, "rev-vdW-DF2": 1.61}, "binding per atom, against free atoms": {"r²SCAN+rVV10": 3.35, "PBEsol": 4.09, "rev-vdW-DF2": 3.56, "HSE06+D3(BJ)": 2.5}, "binding against two clusters, of 4 and 2 atoms": {"r²SCAN+rVV10": 0.62, "PBEsol": 1.11, "rev-vdW-DF2": 1.51}, "binding against two clusters, of 3 and 3 atoms": {"r²SCAN+rVV10": 0.67, "PBEsol": 1.25}}, "agreement_on_the_sign": {"heaped less flat, for the whole cluster (positive if flat is lower)": "the methods disagree", "binding per atom, against lone adatoms": "too close to tell, as a value is within 0.04 eV of zero"}, "structures_in_r²SCAN+rVV10": {"surface_cell_ang": [[10.97, 0.0], [3.31, 10.46]], "flat": {"shape": "planar", "raised_atoms": 0, "distances_between_neighbours_ang": [2.32, 2.32, 2.36, 2.36, 2.37, 2.46, 2.46, 2.53, 2.53], "each_atom's_nearest_in_the_slab_ang": ["O 2.14", "O 1.97, O 1.97, O 2.18", "O 2.01, O 2.09", "O 2.01, O 2.09", "O 2.02, O 2.26", "O 2.02, O 2.26"], "heights_over_the_clean_slab's_highest_atom_but_H_ang": [0.82, 0.72, 0.77, 0.77, 0.73, 0.73], "largest_move_of_a_slab_atom_but_H_ang": 0.37, "bader_charge_e": 2.38, "atoms'_Hirshfeld_moments_muB": [2.0, 2.1, 2.1, 2.1, 2.0, 2.0], "moment_of_the_cell_muB": 10.5, "work_function_eV": 4.12, "binding_within_the_cluster_lifted_off_and_frozen_eV": 11.73, "binding_of_that_frozen_cluster_to_the_slab_eV": 8.39, "distance_to_its_periodic_image_ang": 6.1, "atoms_from_its_middle_ang": ["Co -0.32 0.44 0.06", "Co 1.08 -1.47 -0.04", "Co 0.94 2.55 0.01", "Co -2.72 -0.13 0.01", "Co 2.21 0.55 -0.03", "Co -1.19 -1.94 -0.03"], "nearest_slab_atoms_ang": ["O 2.95 -1.48 -0.67", "O 0.52 -3.26 -0.67", "O -3.10 1.70 -0.73", "O -0.68 3.46 -0.73", "O 3.13 0.91 -1.79", "O -1.81 -2.71 -1.79", "O -3.26 -0.68 -1.92", "O 1.63 2.91 -1.92", "O -0.79 1.08 -1.92", "O 0.71 -0.97 -2.12", "Ti -1.28 -0.77 -2.11", "Ti 1.12 0.99 -2.11", "Ti 1.88 -2.57 -2.19", "Ti -4.44 1.03 -1.94", "Ti 0.36 4.54 -1.94", "O -5.50 0.09 -0.72", "O 1.57 5.27 -0.72", "Ti 4.29 -0.81 -1.79", "Ti -0.53 -4.33 -1.79", "Ti -3.70 -2.54 -2.23", "Ti 3.54 2.76 -2.23"]}, "heaped": {"shape": "three-dimensional", "raised_atoms": 1, "distances_between_neighbours_ang": [2.27, 2.28, 2.35, 2.35, 2.35, 2.35, 2.39, 2.39, 2.39, 2.63], "each_atom's_nearest_in_the_slab_ang": ["Ti 3.31", "O 1.99, O 2.02", "O 1.99, O 2.06, O 2.21", "O 1.99, O 2.02", "O 1.98, O 2.06, O 2.22", "Ti 2.92, O 3.24, O 3.25"], "heights_over_the_clean_slab's_highest_atom_but_H_ang": [1.97, 0.72, 0.75, 0.72, 0.75, 1.54], "largest_move_of_a_slab_atom_but_H_ang": 0.34, "bader_charge_e": 2.05, "atoms'_Hirshfeld_moments_muB": [2.0, 1.9, 2.1, 1.9, 2.1, 2.2], "moment_of_the_cell_muB": 11.2, "work_function_eV": 4.02, "binding_within_the_cluster_lifted_off_and_frozen_eV": 12.65, "binding_of_that_frozen_cluster_to_the_slab_eV": 7.42, "distance_to_its_periodic_image_ang": 7.3, "atoms_from_its_middle_ang": ["Co 0.21 0.15 0.90", "Co 0.54 2.02 -0.35", "Co -1.61 0.98 -0.33", "Co 2.09 -0.10 -0.35", "Co 0.45 -1.83 -0.33", "Co -1.68 -1.23 0.46"], "nearest_slab_atoms_ang": ["O 0.29 -3.68 -1.05", "O -3.42 1.39 -1.05", "O 2.54 -1.91 -1.05", "O -1.05 3.00 -1.05", "O 1.29 2.49 -2.17", "O 2.76 0.47 -2.18", "O -1.22 0.68 -2.32", "O 0.28 -1.37 -2.33", "Ti 0.72 0.52 -2.35", "Ti -2.39 2.39 -2.45", "Ti 1.56 -3.00 -2.45", "Ti 3.95 -1.19 -2.19", "Ti 0.06 4.12 -2.19", "Ti -1.68 -1.23 -2.46", "O 5.05 -0.30 -1.02", "O 1.24 4.90 -1.03", "O -3.58 -1.08 -2.16", "O -2.11 -3.09 -2.17"]}}, "states_in_HSE06+D3(BJ)": {"flat": {"moment_of_the_cell_muB": 11.0, "work_function_eV": 3.67}, "heaped": {"moment_of_the_cell_muB": 10.5, "work_function_eV": 3.72}, "clean slab": {"band_edges_from_the_vacuum_on_a_2x2_mesh_through_Gamma_eV": [-8.27, -4.88]}, "D3's_part_of_heaped_less_flat_which_can_jump_with_coordination_eV": 0.28}, "lone_adatom": {"binding_against_the_free_atom_eV": {"r²SCAN+rVV10": 3.37, "PBEsol": 4.08, "rev-vdW-DF2": 3.29, "HSE06+D3(BJ)": 2.13}, "in_r²SCAN+rVV10": {"each_atom's_nearest_in_the_slab_ang": ["O 1.97, O 1.97, O 2.11, O 2.11, O 2.12, O 2.12"], "heights_over_the_clean_slab's_highest_atom_but_H_ang": [-2.76], "largest_move_of_a_slab_atom_but_H_ang": 0.29, "bader_charge_e": 0.99, "atoms'_Hirshfeld_moments_muB": [1.9], "moment_of_the_cell_muB": 2.0, "work_function_eV": 5.12}}, "free_atom's_unpaired_electrons": {"r²SCAN+rVV10": 3.0, "PBEsol": 3.0, "rev-vdW-DF2": 3.0, "HSE06+D3(BJ)": 3.0}, "bulk_metal_cohesive_energy_eV": {"r²SCAN+rVV10": 4.89, "PBEsol": 5.82, "rev-vdW-DF2": 5.17}, "fcc_Co_over_the_hcp_that_is_the_reference_eV": {"r²SCAN+rVV10": -0.04, "PBEsol": 0.02, "rev-vdW-DF2": 0.02}, "clean_slab_in_r²SCAN+rVV10": {"band_edges_from_the_vacuum_on_a_2x2_mesh_through_Gamma_eV": [-7.53, -5.3]}, "other_runs": "Those of the lone adatom, the clean slab and the other references are in this pair's record of two atoms, and each smaller cluster's in its own.", "notes_on_the_results": {"doubts": ["The lone adatom lies 2.8 Å below the slab's highest atom but H, and so in the surface or a hollow of it.", "In r²SCAN+rVV10 the lone adatom has sunk into the surface, while 6 of the 6 atoms of the cluster that the energies use lie over 1.5 Å higher. So its bindings against lone adatoms include the cost of bringing those up, and don't say how atoms bind when they meet on top of the surface.", "The lowest clusters of 2 and 3 lie at another depth than this size's, by over 1.5 Å. So a binding that counts from such a one includes a change of place, and can be large and of either sign.", "No energy in HSE06+D3(BJ) is given that would use r²SCAN+rVV10's flat cluster of 2. ", "No energy in rev-vdW-DF2 is given that would use r²SCAN+rVV10's flat cluster of 3. ", "The program questioned the state or energy of the lone adatom in HSE06+D3(BJ) (changed_filling, excitonic_instability), the flat cluster in HSE06+D3(BJ) (dispersion_reference_change, excitonic_instability) and the heaped cluster in HSE06+D3(BJ) (excitonic_instability)."]}, "run_times": ["relaxations with a learned potential, and not DFT, 5 runs (132 atoms): 2 to 48 s each on one shared H100.", "search for a cluster's structures on the learned potential PET-MAD-S v1.6.0 (132 atoms): 869 s on 8 vCPUs (AMD EPYC).", "search for a cluster's structures on the learned potential PET-OMat-S v1.0.0 (132 atoms): 879 s on 8 vCPUs (AMD EPYC).", "r²SCAN+rVV10 points of a first look at a cluster, in the DFT code, 10 runs (132 atoms): 250 to 776 s each on 8 vCPUs (AMD EPYC, Intel Xeon).", "r²SCAN+rVV10 points of a first look at a cluster (first steps chosen on PET-MAD-S v1.6.0, corrected to them), in the DFT code, 9 runs (132 atoms): 228 to 618 s each on 8 vCPUs (AMD EPYC, Intel Xeon).", "r²SCAN+rVV10 points of a first look at a cluster (first steps chosen on PET-OMat-S v1.0.0, corrected to them), in the DFT code, 6 runs (132 atoms): 457 to 1,502 s each on 8 vCPUs (AMD EPYC, Intel Xeon).", "r²SCAN+rVV10 points that relax a cluster (first steps chosen on PET-OMat-S v1.0.0, corrected to them), in the DFT code, 3 runs (132 atoms): 478 to 2,237 s each on 8 vCPUs (AMD EPYC, AMD EPYC 9755).", "r²SCAN+rVV10 points that relax a cluster, in the DFT code, 2 runs (132 atoms): 878 to 1,433 s each on 8 vCPUs (AMD EPYC, Intel Xeon).", "r²SCAN+rVV10 points that relax a cluster (first steps chosen on PET-MAD-S v1.6.0, corrected to them), in the DFT code (132 atoms): 969 s on 8 vCPUs (AMD EPYC).", "r²SCAN+rVV10 points that relax a cluster, with the search for lower states, in the DFT code (132 atoms): 2,452 s on 16 vCPUs (Intel Xeon 6975P-C).", "r²SCAN+rVV10 points that relax a cluster, with the search for lower states (first steps chosen on PET-OMat-S v1.0.0, corrected to them), in the DFT code (132 atoms): 1,505 s on 16 vCPUs (AMD EPYC).", "search for a cluster's structures at the lone adatom's depth, on the learned potential PET-MAD-S v1.6.0 (132 atoms): 306 s on 16 vCPUs (AMD EPYC).", "search for a cluster's structures at the lone adatom's depth, on the learned potential PET-OMat-S v1.0.0 (132 atoms): 219 s on 16 vCPUs (Intel Xeon).", "r²SCAN+rVV10 points of a first look at a cluster (first steps chosen on PET-MAD-S v1.6.0, corrected to them), in the DFT code, 3 runs (132 atoms): 32 to 44 s each on one H100.", "r²SCAN+rVV10 points of a first look at a cluster (first steps chosen on PET-OMat-S v1.0.0, corrected to them), in the DFT code (132 atoms): 42 s on one H100.", "PBEsol points that relax a cluster, with the search for lower states, in the DFT code (132 atoms): 867 s on 16 vCPUs (AMD EPYC).", "rev-vdW-DF2 points that relax a cluster, with the search for lower states, in the DFT code (132 atoms): 1,260 s on 16 vCPUs (AMD EPYC).", "HSE06+D3(BJ) single point of a cluster on its slab, with the search for lower states, in the DFT code (132 atoms): 16,464 s on 32 vCPUs (AMD EPYC 9755).", "r²SCAN+rVV10 single points of a cluster lifted off its slab, with the search for lower states, in the DFT code, 2 runs (6 atoms): 1,610 to 1,674 s each on 8 vCPUs (AMD EPYC 9755).", "PBEsol points that relax a cluster, with the search for lower states (first steps chosen on PET-OMat-S v1.0.0, corrected to them), in the DFT code (132 atoms): 824 s on 16 vCPUs (AMD EPYC).", "rev-vdW-DF2 points that relax a cluster, with the search for lower states (first steps chosen on PET-OMat-S v1.0.0, corrected to them), in the DFT code (132 atoms): 4,144 s on 16 vCPUs (Intel Xeon).", "HSE06+D3(BJ) single point, with no result as it ran out of memory: 10,370 s on 32 vCPUs (AMD EPYC).", "HSE06+D3(BJ) single point of a cluster on its slab, with the search for lower states, in the DFT code (132 atoms): 834 s on one H100."]}